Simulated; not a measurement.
{"material": "C2/m NbSb₂(001) on P6₃mc GaN(11-20)", "family": "metals on semiconductors and insulators", "design": {"substrate": "GaN", "film": "NbSb2", "fit": 1}, "method": "One abrupt interface between two stoichiometric slabs in vacuum, at 0 K, with the film strained to the substrate. Indices are on the axes of each space group's standard setting. Each crystal was relaxed beforehand in r²SCAN+rVV10 in VASP. The learned potential PET-MAD ranked its faces and endings, and with D3 chose the arrangement, and but for magnetic metals and some other magnets set the film's thinning and inner displacements and each slab's far face, which DFT holds as they are. r²SCAN+rVV10 in our DFT code (PAW, 480 eV, dipole correction) relaxed up to 6 Å on each side of the interface, and the same atoms of each slab alone, for up to three pairs of endings. The values are those of the pair with the highest work of separation less the cost of its two cuts, which is the potential's less what the bare slabs gain in DFT. Band edges are those of the unstrained bulk crystals in HSE06, plus any spin–orbit shift from r²SCAN in VASP, lined up by the atoms' potentials in each slab's middle, and followed to the interface along any field there.", "check_against_measurements": {"summary": "The barriers were compared with published measurements on 249 pairs, whatever face was measured and with a pair's two barriers related by its measured gap, and were 0.45 eV off for electrons and 0.53 for holes (root mean square), with the largest misses on wide gaps. Their differences between two substrates under one metal beat predicting none, though for electrons only narrowly without the gaps of over 5 eV, but those between two metals on one substrate didn't: they were 0.44 eV off against 0.38, though 70% of those measured at 0.2 eV or more had the right sign. The works were compared with those of 62 pairs, mostly from liquid drops on ceramics or glass and then raised by 28% (the median by which the solid metals' calculated surface energies exceed their liquids' measured surface tensions), and were 0.76 J/m² too high on average, most of all on nitrides, SiC and diamond, and their differences were worse than predicting none (1.04 against 0.54 J/m²). The dipole is unchecked. Where two metals' barriers were calculated to differ by 0.65 eV or more, the measured difference was typically a third of that, so a ranking of metals is the calculation's, and may not hold in real contacts. The 25 electron barriers that were calculated at 0.6 eV or less, with 1.5 eV or more for holes, were 0.5 eV too low on average. About a fifth of the library was added after this comparison: most of its magnets, ordered alloys and semimetals, every crystal of over 24 atoms, and those with Pr, Nd or a noble gas. Eleven electron barriers with those metals, seven of them Cr's, were then 0.77 eV off, or 0.43 without Cr on BN, which was 2.2 eV too low. Three more were stopped unfinished.", "properties": {"electron barrier": {"bar": "missed, with an error in a change of substrate of 0.63 eV, against a bar of 0.40 and 1.31 for predicting no change", "least_change_taken_as_resolved": "0.65 eV"}, "hole barrier": {"bar": "missed, with an error in a change of substrate of 0.80 eV, against a bar of 0.40 and 1.71 for predicting no change", "least_change_taken_as_resolved": "0.8 eV"}}, "failed": {"a barrier's change between two metals on one substrate": "an error of 0.44 eV, against a bar of 0.40 and 0.38 for predicting no change", "work of separation": "an error in a change of 1.04 J/m², against a bar of 0.45 and 0.54 for predicting no change"}}, "known_limit": "Against measurements of liquid metals on crystals with a gap, this method's works of separation did worse than predicting no change. They are those of ideal, clean faces, and can be many times the measured ones, above all on diamond, SiC and nitrides.", "warnings": ["Nothing tests how far the two crystals would react in time, or whether this interface could be grown. Other faces, endings or oxygen contents can give very different values."], "caution": "Some of these results are doubtful; see the notes after them.", "substrate": {"formula": "GaN", "space_group": "P6_3mc", "lattice_lengths_A": [3.182, 3.182, 5.183], "face": "(11-20)", "cells_in_the_ending": 1, "outer_planes_before_relaxing": "Ga₂N₂, Ga₂N₂ at 1.6 Å", "on_the_relaxed_bare_face": "each element's outermost atom lies at a depth of 0.0 Å for N and 0.2 Å for Ga", "hse06_gap_eV": 3.2, "r2scan_rvv10_gap_without_spin_orbit_coupling_eV": 2.32, "spin_orbit_coupling_included": true, "bare_ionisation_energy_eV": 6.63, "bare_electron_affinity_eV": 3.43}, "film": {"formula": "NbSb2", "space_group": "C2/m", "lattice_lengths_A": [10.262, 3.658, 8.371], "face": "(001)", "cells_in_the_ending": 1, "outer_planes_before_relaxing": "Nb, Sb at 0.6 Å, Sb at 2.2 Å, Nb at 2.8 Å", "on_the_relaxed_bare_face": "each element's outermost atom lies at a depth of 0.0 Å for Sb and 0.1 Å for Nb", "note": "The lattice lengths are the unstrained crystal's, and the bare levels the strained film's.", "bare_work_function_eV": 3.72}, "fit": "3 cells of NbSb₂(001) on 2 of GaN(11-20), with [130] along [1-101], in 57.1 Å² and 132 atoms; the film is strained by +1.0% and +0.5% in the plane and −0.5% along its normal", "values": {"electron_barrier_eV": 0.98, "hole_barrier_eV": 2.22, "work_of_separation_J_per_m2": 2.05, "shortest_distance_across_A": 2.03, "interface_dipole_eV": -0.68}, "standard_errors": {}, "definitions": {"electron_barrier_eV": "The substrate's conduction edge less the Fermi level.", "hole_barrier_eV": "The Fermi level less the substrate's valence edge.", "work_of_separation_J_per_m2": "The energy to part the interface into two relaxed slabs, with the film still strained.", "shortest_distance_across_A": "The shortest distance between an atom of the substrate and one of the film.", "interface_dipole_eV": "How far joining raises the film's levels against the substrate's, from where a common vacuum level puts them."}, "search": ["the learned potential PET-MAD, with D3's dispersion, relaxed 48 placings of 3 pairs of endings, and has a work of separation of 2.24 J/m² for this one", "GaN ends, before relaxing and in one cell of its face, in Ga₂N₂, Ga₂N₂ at 1.6 Å", "NbSb₂ ends, before relaxing and in one cell of its face, in Nb, Sb at 0.6 Å, Sb at 2.2 Å, Nb at 2.8 Å"], "other_endings": ["in the same DFT with NbSb₂ ending in Sb, Nb at 2.0 Å, Sb at 2.6 Å, which ranks 1.05 J/m² behind: electron barrier 1.55 eV, hole barrier 1.65 eV, dipole −0.35 eV and work of separation 0.94 J/m², with a bare work function of 4.62 eV for NbSb₂ and Sb–N nearest across (its joined cell's furthest atom, of Sb, moved 1.51 Å; less sure, for a rearranged joined cell and a rearranged bare slab)", "in the same DFT with NbSb₂ ending in Sb, Sb at 0.5 Å, Nb at 2.5 Å, which ranks 1.24 J/m² behind: electron barrier 1.18 eV, hole barrier 2.02 eV, dipole +0.08 eV and work of separation 0.83 J/m², with a bare work function of 4.69 eV for NbSb₂ and Sb–N nearest across (its joined cell's furthest atom, of Sb, moved 0.64 Å)"], "bonding": "shortest distance across 2.03 Å (Nb–N, the film's atom first); contacts within 1.17 times their covalent radii and 0.7 Å of both atoms' shortest: Nb–N 8.8 per nm² at 2.03–2.71 Å, Nb–Ga 7.0 per nm² at 2.63–2.75 Å, Sb–Ga 5.3 per nm² at 2.89–3.05 Å", "structure": {"cell_A": [[5.183, 5.512, 0.0], [-5.183, 5.512, 0.0], [0.0, 0.0, 46.08]], "symbols": "Ga Ga N N Ga Ga N N Ga Ga N N Ga Ga N N Ga Ga N N Ga Ga N N Ga Ga N N Ga Ga N N Ga Ga N N Ga Ga N N Ga Ga N N Ga Ga N N Ga Ga N N Ga Ga N N Ga Ga N N Ga Ga N N Ga Ga N N Ga Ga N N Ga Ga N N Ga Ga N N Ga Ga N N Ga Ga N N Ga Ga N N Ga Ga N N Sb Sb Nb Sb Sb Nb Sb Sb Nb Sb Sb Nb Sb Sb Nb Sb Sb Nb Sb Sb Nb Sb Sb Nb Sb Sb Nb Sb Sb Nb Sb Sb Nb Sb Sb Nb", "substrate_atoms": 96, "positions_from_the_learned_potential_A": [[-0.13, 6.24, 7.29], [2.46, 4.78, 7.28], [-1.93, 6.45, 7.06], [0.66, 4.57, 7.06], [-0.0, 9.17, 8.61], [-2.59, 7.37, 8.61], [3.23, 3.68, 8.64], [0.64, 1.84, 8.64], [-0.01, 6.42, 10.26], [2.59, 4.6, 10.26], [-1.96, 6.44, 10.23], [0.63, 4.58, 10.23], [-0.0, 9.19, 11.83], [-2.59, 7.35, 11.83], [3.23, 3.67, 11.83], [0.64, 1.84, 11.83], [-0.0, 6.43, 13.42], [2.59, 4.59, 13.42], [-1.95, 6.43, 13.42], [0.64, 4.59, 13.42], [-0.0, 9.19, 15.01], [-2.59, 7.35, 15.01], [3.23, 3.67, 15.01], [0.64, 1.84, 15.01], [-0.0, 6.43, 16.6], [2.59, 4.59, 16.6], [-1.95, 6.43, 16.6], [0.64, 4.59, 16.6], [-0.0, 9.19, 18.19], [-2.59, 7.35, 18.19], [3.23, 3.67, 18.19], [0.64, 1.84, 18.19], [0.01, 6.44, 19.79], [2.59, 4.59, 19.76], [-1.94, 6.42, 19.78], [0.64, 4.6, 19.77], [-0.0, 9.18, 21.39], [-2.56, 7.34, 21.35], [3.23, 3.66, 21.35], [0.67, 1.86, 21.33], [0.02, 6.38, 23.04], [2.52, 4.61, 22.84], [-1.92, 6.47, 23.03], [0.56, 4.53, 22.92], [-0.18, 9.75, 24.73], [-2.48, 7.64, 24.46], [3.04, 4.03, 24.57], [0.74, 1.78, 24.56], [-0.13, 0.73, 7.29], [-2.72, 4.78, 7.28], [3.25, 6.45, 7.06], [0.66, 10.09, 7.06], [-0.0, 3.65, 8.61], [2.59, 7.37, 8.61], [-1.95, 3.68, 8.64], [0.64, 7.35, 8.64], [-0.01, 0.91, 10.26], [-2.6, 4.6, 10.26], [3.22, 6.44, 10.23], [0.63, 10.09, 10.23], [-0.0, 3.67, 11.83], [2.59, 7.35, 11.83], [-1.95, 3.67, 11.83], [0.64, 7.35, 11.83], [-0.0, 0.92, 13.42], [-2.59, 4.59, 13.42], [3.23, 6.43, 13.42], [0.64, 10.11, 13.42], [-0.0, 3.67, 15.01], [2.59, 7.35, 15.01], [-1.95, 3.67, 15.01], [0.64, 7.35, 15.01], [-0.0, 0.92, 16.6], [-2.59, 4.59, 16.6], [3.23, 6.43, 16.6], [0.64, 10.11, 16.6], [-0.0, 3.67, 18.19], [2.59, 7.35, 18.19], [-1.95, 3.67, 18.19], [0.64, 7.35, 18.19], [-0.0, 0.91, 19.76], [-2.6, 4.6, 19.77], [3.23, 6.43, 19.77], [0.63, 10.1, 19.79], [-0.04, 3.67, 21.32], [2.59, 7.39, 21.32], [-1.98, 3.71, 21.39], [0.64, 7.34, 21.45], [0.08, 0.94, 22.89], [-2.63, 4.57, 23.05], [3.32, 6.38, 22.8], [0.61, 10.12, 22.97], [-0.09, 3.59, 24.58], [2.75, 7.15, 24.38], [-2.08, 3.46, 24.54], [0.89, 6.76, 24.84], [-2.38, 4.78, 39.02], [-0.2, 2.95, 38.33], [-1.2, 4.78, 36.35], [1.75, 4.79, 35.8], [-0.55, 2.94, 34.18], [-2.78, 4.79, 33.6], [1.49, 4.8, 31.62], [-1.26, 4.75, 31.12], [-2.15, 2.96, 29.11], [0.78, 2.97, 28.44], [-1.52, 4.9, 26.98], [1.38, 5.26, 26.07], [2.81, 6.61, 39.02], [-0.2, 10.3, 38.33], [3.98, 6.62, 36.35], [-3.43, 6.62, 35.8], [-0.55, 10.28, 34.18], [2.4, 6.63, 33.6], [-3.69, 6.64, 31.62], [3.92, 6.58, 31.12], [2.97, 4.75, 29.07], [-4.4, 4.74, 28.64], [3.72, 6.58, 27.05], [-3.88, 6.5, 26.42], [-2.38, 8.45, 39.02], [-0.2, 6.62, 38.33], [-1.2, 8.45, 36.35], [1.75, 8.46, 35.8], [-0.55, 6.61, 34.18], [2.4, 2.96, 33.6], [1.49, 8.48, 31.62], [-1.26, 8.42, 31.12], [-2.19, 6.59, 29.2], [0.8, 6.62, 28.59], [-1.45, 8.29, 27.1], [1.5, 8.54, 26.39]], "relaxed_positions_A": [[-0.13, 6.24, 7.29], [2.46, 4.78, 7.28], [-1.93, 6.45, 7.06], [0.66, 4.57, 7.06], [-0.0, 9.17, 8.61], [-2.59, 7.37, 8.61], [3.23, 3.68, 8.64], [0.64, 1.84, 8.64], [-0.01, 6.42, 10.26], [2.59, 4.6, 10.26], [-1.96, 6.44, 10.23], [0.63, 4.58, 10.23], [-0.0, 9.19, 11.83], [-2.59, 7.35, 11.83], [3.23, 3.67, 11.83], [0.64, 1.84, 11.83], [-0.0, 6.43, 13.42], [2.59, 4.59, 13.42], [-1.95, 6.43, 13.42], [0.64, 4.59, 13.42], [-0.0, 9.19, 15.01], [-2.59, 7.35, 15.01], [3.23, 3.67, 15.01], [0.64, 1.84, 15.01], [-0.0, 6.43, 16.6], [2.59, 4.59, 16.6], [-1.95, 6.43, 16.6], [0.64, 4.59, 16.6], [-0.0, 9.19, 18.19], [-2.59, 7.35, 18.19], [3.23, 3.67, 18.19], [0.64, 1.84, 18.19], [0.01, 6.44, 19.81], [2.59, 4.59, 19.77], [-1.94, 6.42, 19.78], [0.64, 4.6, 19.77], [0.0, 9.18, 21.41], [-2.56, 7.33, 21.37], [3.24, 3.65, 21.33], [0.68, 1.85, 21.33], [0.02, 6.37, 23.06], [2.53, 4.61, 22.84], [-1.91, 6.45, 23.02], [0.58, 4.54, 22.91], [-0.16, 9.77, 24.77], [-2.46, 7.63, 24.47], [3.1, 4.01, 24.52], [0.76, 1.79, 24.54], [-0.13, 0.73, 7.29], [-2.72, 4.78, 7.28], [3.25, 6.45, 7.06], [0.66, 10.09, 7.06], [-0.0, 3.65, 8.61], [2.59, 7.37, 8.61], [-1.95, 3.68, 8.64], [0.64, 7.35, 8.64], [-0.01, 0.91, 10.26], [-2.6, 4.6, 10.26], [3.22, 6.44, 10.23], [0.63, 10.09, 10.23], [-0.0, 3.67, 11.83], [2.59, 7.35, 11.83], [-1.95, 3.67, 11.83], [0.64, 7.35, 11.83], [-0.0, 0.92, 13.42], [-2.59, 4.59, 13.42], [3.23, 6.43, 13.42], [0.64, 10.11, 13.42], [-0.0, 3.67, 15.01], [2.59, 7.35, 15.01], [-1.95, 3.67, 15.01], [0.64, 7.35, 15.01], [-0.0, 0.92, 16.6], [-2.59, 4.59, 16.6], [3.23, 6.43, 16.6], [0.64, 10.11, 16.6], [-0.0, 3.67, 18.19], [2.59, 7.35, 18.19], [-1.95, 3.67, 18.19], [0.64, 7.35, 18.19], [0.0, 0.91, 19.77], [-2.6, 4.6, 19.78], [3.23, 6.43, 19.77], [0.63, 10.09, 19.79], [-0.03, 3.67, 21.34], [2.59, 7.39, 21.32], [-1.98, 3.71, 21.38], [0.64, 7.34, 21.45], [0.09, 0.94, 22.91], [-2.61, 4.56, 23.06], [3.32, 6.38, 22.79], [0.63, 10.13, 22.98], [-0.05, 3.63, 24.62], [2.73, 7.16, 24.37], [-2.05, 3.45, 24.54], [0.87, 6.78, 24.87], [-2.49, 4.82, 39.03], [-0.31, 2.99, 38.33], [-1.31, 4.82, 36.35], [1.64, 4.83, 35.8], [-0.66, 2.98, 34.18], [-2.89, 4.83, 33.6], [1.38, 4.84, 31.62], [-1.37, 4.79, 31.12], [-2.25, 2.98, 29.09], [0.75, 3.0, 28.5], [-1.57, 4.93, 26.98], [1.36, 5.3, 26.16], [2.7, 6.65, 39.03], [-0.31, 10.34, 38.33], [3.87, 6.66, 36.35], [-3.54, 6.66, 35.8], [-0.66, 10.32, 34.18], [2.29, 6.67, 33.6], [-3.8, 6.68, 31.62], [3.81, 6.62, 31.12], [2.9, 4.8, 29.09], [-4.47, 4.77, 28.62], [3.71, 6.61, 27.05], [-3.87, 6.56, 26.44], [-2.49, 8.49, 39.03], [-0.31, 6.66, 38.33], [-1.31, 8.49, 36.35], [1.64, 8.5, 35.8], [-0.66, 6.65, 34.18], [2.29, 3.0, 33.6], [1.38, 8.52, 31.62], [-1.37, 8.46, 31.12], [-2.29, 6.62, 29.2], [0.69, 6.66, 28.58], [-1.52, 8.35, 27.1], [1.49, 8.54, 26.41]], "largest_force_eV_per_A": 0.042}, "notes_on_the_results": {"warnings": ["NbSb₂ has few states at its Fermi level, which its faces, strain or doping can therefore move, and it's calculated without spin–orbit coupling."]}, "run_times": ["structure search with the learned potential PET-MAD and D3 (132 atoms): 431 s on 16 vCPUs (AMD EPYC).", "r²SCAN+rVV10 potentials and edges of a bulk crystal in our DFT code (4 atoms): 6 s on 16 vCPUs (Intel Xeon).", "HSE06 band edges of a bulk crystal in our DFT code (4 atoms): 9 s on 16 vCPUs (Intel Xeon).", "r²SCAN+rVV10 relaxation of a slab in our DFT code, 7 runs (36 to 132 atoms): 48 to 473 s each on 16 vCPUs (Intel Xeon).", "r²SCAN+rVV10 single point of a slab in our DFT code, 4 runs (96 to 132 atoms): 140 to 1,106 s each on 60 vCPUs (AMD EPYC, Intel Xeon).", "r²SCAN+rVV10 single point of a slab in our DFT code, 3 runs (36 atoms): 54 to 174 s each on 16 vCPUs (Intel Xeon)."]}